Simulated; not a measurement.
{"property": "nucleation of a metal on a surface: a small cluster, flat against heaped", "metal": "Rh", "atoms": 6, "substrate": "a free monolayer of MoS₂, with one top S in 16 missing", "series": ["Rh clusters on a free monolayer of MoS₂, with one top S in 16 missing, by the number of atoms", "Clusters of 6 atoms on a free monolayer of MoS₂, with one top S in 16 missing, by the metal", "Clusters of 6 Rh atoms, by the substrate"], "slab": "The sheet has the bulk crystal's lattice, and one atom is held so that it can't drift. Its cell has 47 atoms.", "method": "Plane-wave PAW DFT, with a dipole correction, a 2×2 k-mesh and 0.03 eV of Gaussian smearing, from which the energies are extrapolated to none. r²SCAN+rVV10 (cutoff 450 eV) chose the structures. PBEsol (420 eV) and rev-vdW-DF2 (420 eV) relaxed those again wherever they give a value, with no wider search. All are on r²SCAN+rVV10's lattice. HSE06+D3(BJ) (420 eV) gives single points on r²SCAN+rVV10's structures. In the DFT code each final energy had a search for lower electronic states with collinear spins, which doesn't try every magnetic order. There is no spin–orbit, zero-point or thermal term, and no vibrations were calculated. The free atom is in each method's lowest state, which needn't be the real atom's.", "search": "The learned potentials PET-MAD-S v1.6.0 and PET-OMat-S v1.0.0 (with D3) and a third one relaxed 490 random, grown and altered starts, and any that split or came within 4.3 Å of its periodic image was dropped. r²SCAN+rVV10 at 450 eV on a 1×1 k-mesh shifted off Γ began to relax 24 of their low structures, and went on with 9, of which 5 had the full settings. A potential also chose some of the relaxations' steps, but every structure here ends on DFT's own forces (at most 0.06 eV/Å, or 0.08 in the other relaxed methods).", "definitions": "A cluster is heaped if an atom sits on top of others, or stands over 1.2 Å above one and clearly further from the slab, so an upright one counts. Any other is called flat, and can be tilted, puckered or even three-dimensional. Either may be a saddle. One under which a bond of the slab has parted counts apart, as reacted. Reactions, alloying and defects weren't searched for. But for their difference, the energies are of the lower of flat and heaped, and a positive binding is a gain.", "known_errors": "This method missed our own marks against measurements. In r²SCAN+rVV10, dimers' binding on metals had a median error of 47% (0.09 eV; always guessing the measured median gives 34%), too strong in 6 of 14, with the right sign in 10 of 11 changes over 0.1 eV. Lone atoms' binding, nearly all on metals, had a median error of 26% (0.53 eV; always guessing the measured median gives 15%), too strong in 21 of 26, with the right sign in 48 of 62 changes over 0.1 eV. Whether the flat cluster of six is the lower gave the observed wetting in 50 of 59 pairs, and wrongly said 'wets' in 9 and 'does not wet' in 0, while guessing that metals alone are wetted gets 50. No nitride, silica or passivated face was among these. A search of twice the effort from another seed, on 25 random pairs of this sort, ended over 0.1 eV lower for 8 of 129 structures and as much higher for 1 (by at most 1.2 eV, or 11% of that one's binding against free atoms). It found 6 forms that the first hadn't, and missed 3. With a denser mesh (and a metal one layer thicker) or a wider sheet, the binding per atom of 12 clusters of four against free atoms moved by at most 0.09 eV (2%). Heaped less flat moved by at most 0.11 eV (10% of its mean size), but for one case whose new search missed the lowest heap, by 2.0 eV.", "doubts": ["The lone adatom sits in the cell's one vacancy, so a binding against lone adatoms or smaller clusters sets one cluster on one vacancy against parts that each have their own. It's far weaker than the binding of an atom that arrives over the perfect sheet, and a negative value doesn't mean that the atoms repel.", "Some of these results are doubtful; see the notes after them."], "energies_eV": {"heaped less flat, for the whole cluster (positive if flat is lower)": {"r²SCAN+rVV10": -0.78, "PBEsol": 0.04, "rev-vdW-DF2": -0.58, "HSE06+D3(BJ)": -0.5}, "binding per atom, against lone adatoms": {"r²SCAN+rVV10": -0.6, "PBEsol": -0.44, "rev-vdW-DF2": -0.53, "HSE06+D3(BJ)": -0.95}, "binding of the last atom, against a lone adatom": {"r²SCAN+rVV10": -0.31, "PBEsol": -0.59, "rev-vdW-DF2": -0.38}, "energy per atom over the bulk metal": {"r²SCAN+rVV10": 1.66, "PBEsol": 1.68, "rev-vdW-DF2": 1.65}, "binding per atom, against free atoms": {"r²SCAN+rVV10": 4.13, "PBEsol": 5.0, "rev-vdW-DF2": 4.46, "HSE06+D3(BJ)": 3.7}, "binding against two clusters, of 4 and 2 atoms": {"r²SCAN+rVV10": 0.02, "PBEsol": -0.57, "rev-vdW-DF2": -0.21, "HSE06+D3(BJ)": -0.4}, "binding against two clusters, of 3 and 3 atoms": {"r²SCAN+rVV10": -0.86, "PBEsol": -1.39, "rev-vdW-DF2": -1.01}}, "agreement_on_the_sign": {"heaped less flat, for the whole cluster (positive if flat is lower)": "too close to tell, as a value is within 0.05 eV of zero", "binding per atom, against lone adatoms": "all 4 methods agree"}, "reacted_over_the_lowest_intact_in_r²SCAN+rVV10_eV": -0.58, "structures_in_r²SCAN+rVV10": {"surface_cell_ang": [[12.69, 0.0], [-6.35, 10.99]], "flat": {"shape": "planar", "raised_atoms": 0, "distances_between_neighbours_ang": [2.45, 2.54, 2.64, 2.84, 2.88, 2.88, 2.93, 2.95, 3.13], "each_atom's_nearest_in_the_slab_ang": ["S 2.35, S 2.37, Mo 2.52", "S 2.19, S 2.32", "S 2.15, S 2.28, S 2.36", "S 2.19, S 2.28, S 2.44", "S 2.21, S 2.21, S 2.38", "S 2.22, S 2.35"], "heights_over_the_clean_slab's_highest_atom_but_H_ang": [0.64, 1.2, 1.18, 1.23, 1.17, 1.06], "largest_move_of_a_slab_atom_but_H_ang": 0.16, "bader_charge_e": 0.54, "atoms'_Hirshfeld_moments_muB": [0.4, 0.4, 0.4, 0.8, 0.7, 0.2], "moment_of_the_cell_muB": 4.0, "highest_filled_and_lowest_empty_level_on_the_mesh_from_the_vacuum_eV": [-4.84, -4.7], "binding_within_the_cluster_lifted_off_and_frozen_eV": 12.01, "binding_of_that_frozen_cluster_to_the_slab_eV": 11.99, "distance_to_its_periodic_image_ang": 6.9, "atoms_from_its_middle_ang": ["Rh -1.26 -2.57 -0.44", "Rh 0.09 -0.49 0.12", "Rh -1.19 2.05 0.10", "Rh 1.69 1.99 0.15", "Rh 3.22 -0.45 0.09", "Rh -2.55 -0.54 -0.02"], "nearest_slab_atoms_ang": ["S 0.22 1.20 -1.27", "S 3.50 1.39 -1.10", "S 1.73 -1.56 -1.11", "S -2.95 1.33 -1.16", "S -4.43 -1.45 -1.09", "S 0.29 -4.19 -1.19", "S -1.33 4.09 -1.10", "S -2.89 -4.13 -1.14", "S 5.02 -1.46 -1.08", "S 1.84 4.09 -1.09", "Mo -1.32 -3.32 -2.84", "Mo -2.89 -0.54 -2.73", "Mo 3.43 -0.54 -2.68", "Mo 0.18 -0.65 -2.73", "Mo -1.35 2.24 -2.75", "Mo 1.87 2.25 -2.71"]}, "heaped": {"shape": "three-dimensional", "raised_atoms": 1, "distances_between_neighbours_ang": [2.43, 2.44, 2.44, 2.49, 2.51, 2.55, 2.56, 2.56, 2.57, 2.63, 2.64, 2.86], "each_atom's_nearest_in_the_slab_ang": ["S 2.42, S 2.70", "Mo 2.55, Mo 2.63, Mo 2.63", "S 4.71", "S 2.29", "S 2.30", "S 2.42, S 2.64"], "heights_over_the_clean_slab's_highest_atom_but_H_ang": [1.78, 0.19, 3.53, 1.94, 1.94, 1.75], "largest_move_of_a_slab_atom_but_H_ang": 0.15, "bader_charge_e": 0.46, "atoms'_Hirshfeld_moments_muB": [1.3, 0.8, 1.5, 0.5, 0.5, 1.3], "moment_of_the_cell_muB": 6.0, "highest_filled_and_lowest_empty_level_on_the_mesh_from_the_vacuum_eV": [-4.74, -4.27], "binding_within_the_cluster_lifted_off_and_frozen_eV": 16.72, "binding_of_that_frozen_cluster_to_the_slab_eV": 8.06, "distance_to_its_periodic_image_ang": 9.1, "atoms_from_its_middle_ang": ["Rh -0.38 -1.85 -0.08", "Rh -0.04 -0.04 -1.67", "Rh -0.18 -0.09 1.68", "Rh 0.59 1.73 0.08", "Rh 1.80 -0.37 0.09", "Rh -1.79 0.63 -0.11"], "nearest_slab_atoms_ang": ["S 1.37 2.59 -1.90", "S 2.94 -0.13 -1.90", "S -3.31 -0.10 -1.84", "S -1.73 -2.83 -1.84", "Mo 1.45 0.83 -3.54", "Mo -0.16 -1.94 -3.47", "Mo -1.75 0.82 -3.47", "S -1.76 2.61 -1.85", "S 1.39 -2.84 -1.86", "S -0.17 -0.11 -5.01"]}, "reacted": {"shape": "three-dimensional", "distances_between_neighbours_ang": [2.61, 2.63, 2.66, 2.71, 2.75, 2.77, 2.86, 2.96], "each_atom's_nearest_in_the_slab_ang": ["S 2.37, Mo 2.58, S 2.65", "S 2.19, S 2.32, S 2.39", "S 2.41, Mo 2.58, S 2.64, Mo 2.77", "S 2.23, S 2.32, S 2.34", "S 2.26, S 2.29, S 2.32", "S 2.19, S 2.23, S 2.40"], "heights_over_the_clean_slab's_highest_atom_but_H_ang": [0.4, 1.55, 0.4, 1.58, 1.34, 1.34], "slab_bonds_parted": {"Mo–S": 3}, "largest_move_of_a_slab_atom_but_H_ang": 2.85, "bader_charge_e": 0.62, "atoms'_Hirshfeld_moments_muB": [-0.5, -0.2, -0.6, 0.0, 0.7, 0.4], "moment_of_the_cell_muB": 0.0, "highest_filled_and_lowest_empty_level_on_the_mesh_from_the_vacuum_eV": [-4.98, -4.75], "distance_to_its_periodic_image_ang": 6.6, "atoms_from_its_middle_ang": ["Rh 1.66 -1.87 -0.70", "Rh 0.93 1.57 0.45", "Rh 2.97 0.38 -0.70", "Rh -0.45 -0.75 0.48", "Rh -1.82 1.62 0.24", "Rh -3.29 -0.96 0.24"], "nearest_slab_atoms_ang": ["S -0.26 0.73 -1.18", "S -3.58 0.85 -0.97", "S -1.74 -2.06 -0.93", "S 1.76 -0.46 1.20", "S -1.92 3.60 -0.97", "S 1.30 3.49 -0.93", "S -5.10 -1.96 -0.96", "Mo 2.88 -1.07 -2.84", "S 4.27 -1.88 -1.10", "Mo -0.19 -1.14 -2.61", "Mo 4.45 1.66 -2.67", "Mo -3.46 -1.06 -2.53", "Mo 1.30 -3.79 -2.69", "Mo 1.36 1.66 -2.60", "Mo -1.92 1.74 -2.58", "S 5.92 0.77 -1.04", "S 2.82 -4.62 -1.06"]}}, "states_in_HSE06+D3(BJ)": {"flat": {"moment_of_the_cell_muB": 4.0, "highest_filled_and_lowest_empty_level_on_the_mesh_from_the_vacuum_eV": [-4.95, -4.39]}, "heaped": {"moment_of_the_cell_muB": 6.0, "highest_filled_and_lowest_empty_level_on_the_mesh_from_the_vacuum_eV": [-5.06, -3.87]}, "clean slab": {"band_edges_from_the_vacuum_on_a_3x3_mesh_through_Gamma_eV": [-6.25, -4.62]}, "D3's_part_of_heaped_less_flat_which_can_jump_with_coordination_eV": 0.62}, "lone_adatom": {"binding_against_the_free_atom_eV": {"r²SCAN+rVV10": 4.73, "PBEsol": 5.44, "rev-vdW-DF2": 4.98, "HSE06+D3(BJ)": 4.64}, "in_r²SCAN+rVV10": {"each_atom's_nearest_in_the_slab_ang": ["Mo 2.55, Mo 2.65, Mo 2.65"], "heights_over_the_clean_slab's_highest_atom_but_H_ang": [0.25], "largest_move_of_a_slab_atom_but_H_ang": 0.09, "bader_charge_e": -0.09, "atoms'_Hirshfeld_moments_muB": [0.8], "moment_of_the_cell_muB": 1.0, "highest_filled_and_lowest_empty_level_on_the_mesh_from_the_vacuum_eV": [-5.55, -5.01]}}, "free_atom's_unpaired_electrons": {"r²SCAN+rVV10": 3.0, "PBEsol": 3.0, "rev-vdW-DF2": 3.0, "HSE06+D3(BJ)": 3.0}, "bulk_metal_cohesive_energy_eV": {"r²SCAN+rVV10": 5.79, "PBEsol": 6.68, "rev-vdW-DF2": 6.11}, "clean_slab_in_r²SCAN+rVV10": {"band_edges_from_the_vacuum_on_a_3x3_mesh_through_Gamma_eV": [-6.02, -4.85]}, "other_runs": "Those of the lone adatom, the clean slab and the other references are in this pair's record of two atoms, and each smaller cluster's in its own.", "notes_on_the_results": {"doubts": ["With 4 and 6 Rh a reacted structure lies lower in r²SCAN+rVV10, so the intact ones that the energies use are only metastable.", "The program questioned the state or energy of the heaped cluster in r²SCAN+rVV10 (unconfirmed_state), the heaped cluster in rev-vdW-DF2 (unconfirmed_state) and the heaped cluster in HSE06+D3(BJ) (unconfirmed_state)."]}, "run_times": ["relaxations with a learned potential, and not DFT, 5 runs (53 atoms): 1 to 20 s each on one shared H100.", "search for a cluster's structures on the learned potential PET-MAD-S v1.6.0 (53 atoms): 385 s on 8 vCPUs (AMD EPYC).", "search for a cluster's structures on the learned potential PET-OMat-S v1.0.0 (53 atoms): 401 s on 8 vCPUs (AMD EPYC).", "r²SCAN+rVV10 points of a first look at a cluster, in the DFT code, 10 runs (53 atoms): 97 to 260 s each on 8 vCPUs (AMD EPYC, Intel Xeon).", "r²SCAN+rVV10 points of a first look at a cluster (first steps chosen on PET-MAD-S v1.6.0, corrected to them), in the DFT code, 8 runs (53 atoms): 124 to 303 s each on 8 vCPUs (AMD EPYC, Intel Xeon).", "r²SCAN+rVV10 points of a first look at a cluster (first steps chosen on PET-OMat-S v1.0.0, corrected to them), in the DFT code, 6 runs (53 atoms): 117 to 242 s each on 8 vCPUs (AMD EPYC, Intel Xeon).", "r²SCAN+rVV10 points that relax a cluster (first steps chosen on PET-OMat-S v1.0.0, corrected to them), in the DFT code, 2 runs (53 atoms): 153 to 154 s each on 8 vCPUs (Intel Xeon).", "r²SCAN+rVV10 points that relax a cluster, in the DFT code, 3 runs (53 atoms): 80 to 220 s each on 8 vCPUs (AMD EPYC, Intel Xeon).", "r²SCAN+rVV10 points that relax a cluster (first steps chosen on PET-MAD-S v1.6.0, corrected to them), in the DFT code, 4 runs (53 atoms): 92 to 233 s each on 8 vCPUs (AMD EPYC, Intel Xeon).", "r²SCAN+rVV10 points that relax a cluster, with the search for lower states (first steps chosen on PET-OMat-S v1.0.0, corrected to them), in the DFT code (53 atoms): 758 s on 16 vCPUs (Intel Xeon).", "r²SCAN+rVV10 points that relax a cluster, with the search for lower states (first steps chosen on PET-MAD-S v1.6.0, corrected to them), in the DFT code, 4 runs (53 atoms): 520 to 1,175 s each on 16 vCPUs (AMD EPYC, Intel Xeon).", "PBEsol points that relax a cluster, with the search for lower states (first steps chosen on PET-OMat-S v1.0.0, corrected to them), in the DFT code (53 atoms): 247 s on 16 vCPUs (Intel Xeon).", "rev-vdW-DF2 points that relax a cluster, with the search for lower states (first steps chosen on PET-OMat-S v1.0.0, corrected to them), in the DFT code (53 atoms): 417 s on 16 vCPUs (Intel Xeon).", "HSE06+D3(BJ) single point of a cluster on its slab, with the search for lower states, in the DFT code, 2 runs (53 atoms): 103 to 149 s each on one H200.", "r²SCAN+rVV10 single points of a cluster lifted off its slab, with the search for lower states, in the DFT code, 2 runs (6 atoms): 799 to 1,447 s each on 8 vCPUs (Intel Xeon).", "PBEsol points that relax a cluster, with the search for lower states (first steps chosen on PET-MAD-S v1.6.0, corrected to them), in the DFT code (53 atoms): 538 s on 16 vCPUs (Intel Xeon).", "rev-vdW-DF2 points that relax a cluster, with the search for lower states (first steps chosen on PET-MAD-S v1.6.0, corrected to them), in the DFT code (53 atoms): 553 s on 16 vCPUs (Intel Xeon)."]}